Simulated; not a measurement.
{"material": "Pm-3m MgPd(110) on P6₃/mmc InSe(0001)", "family": "metals on semiconductors and insulators", "design": {"substrate": "InSe", "film": "MgPd", "fit": 1}, "method": "One abrupt interface between two stoichiometric slabs in vacuum, at 0 K, with the film strained to the substrate. Indices are on the axes of each space group's standard setting. Each crystal was relaxed beforehand in r²SCAN+rVV10 in VASP. The learned potential PET-MAD ranked its faces and endings, and with D3 chose the arrangement, and but for magnetic metals and some other magnets set the film's thinning and inner displacements and each slab's far face, which DFT holds as they are. r²SCAN+rVV10 in our DFT code (PAW, 480 eV, dipole correction) relaxed up to 6 Å on each side of the interface, and the same atoms of each slab alone, for up to three pairs of endings. The values are those of the pair with the highest work of separation less the cost of its two cuts, which is the potential's less what the bare slabs gain in DFT. Band edges are those of the unstrained bulk crystals in HSE06, plus any spin–orbit shift from r²SCAN in VASP, lined up by the atoms' potentials in each slab's middle, and followed to the interface along any field there.", "check_against_measurements": {"summary": "The barriers were compared with published measurements on 249 pairs, whatever face was measured and with a pair's two barriers related by its measured gap, and were 0.45 eV off for electrons and 0.53 for holes (root mean square), with the largest misses on wide gaps. Their differences between two substrates under one metal beat predicting none, though for electrons only narrowly without the gaps of over 5 eV, but those between two metals on one substrate didn't: they were 0.44 eV off against 0.38, though 70% of those measured at 0.2 eV or more had the right sign. The works were compared with those of 62 pairs, mostly from liquid drops on ceramics or glass and then raised by 28% (the median by which the solid metals' calculated surface energies exceed their liquids' measured surface tensions), and were 0.76 J/m² too high on average, most of all on nitrides, SiC and diamond, and their differences were worse than predicting none (1.04 against 0.54 J/m²). The dipole is unchecked. Where two metals' barriers were calculated to differ by 0.65 eV or more, the measured difference was typically a third of that, so a ranking of metals is the calculation's, and may not hold in real contacts. The 25 electron barriers that were calculated at 0.6 eV or less, with 1.5 eV or more for holes, were 0.5 eV too low on average. About a fifth of the library was added after this comparison: most of its magnets, ordered alloys and semimetals, every crystal of over 24 atoms, and those with Pr, Nd or a noble gas. Eleven electron barriers with those metals, seven of them Cr's, were then 0.77 eV off, or 0.43 without Cr on BN, which was 2.2 eV too low. Three more were stopped unfinished.", "properties": {"electron barrier": {"bar": "missed, with an error in a change of substrate of 0.63 eV, against a bar of 0.40 and 1.31 for predicting no change", "least_change_taken_as_resolved": "0.65 eV"}, "hole barrier": {"bar": "missed, with an error in a change of substrate of 0.80 eV, against a bar of 0.40 and 1.71 for predicting no change", "least_change_taken_as_resolved": "0.8 eV"}}, "failed": {"a barrier's change between two metals on one substrate": "an error of 0.44 eV, against a bar of 0.40 and 0.38 for predicting no change", "work of separation": "an error in a change of 1.04 J/m², against a bar of 0.45 and 0.54 for predicting no change"}}, "known_limit": "Against measurements of liquid metals on crystals with a gap, this method's works of separation did worse than predicting no change. They are those of ideal, clean faces, and can be many times the measured ones, above all on diamond, SiC and nitrides.", "warnings": ["Nothing tests how far the two crystals would react in time, or whether this interface could be grown. Other faces, endings or oxygen contents can give very different values."], "caution": "Some of these results are doubtful; see the notes after them.", "substrate": {"formula": "InSe", "space_group": "P6_3/mmc", "lattice_lengths_A": [4.026, 4.026, 16.911], "face": "(0001)", "cells_in_the_ending": 1, "outer_planes_before_relaxing": "Se, In at 1.3 Å", "on_the_relaxed_bare_face": "each element's outermost atom lies at a depth of 0.0 Å for Se and 1.3 Å for In", "hse06_gap_eV": 1.12, "r2scan_rvv10_gap_without_spin_orbit_coupling_eV": 0.81, "spin_orbit_coupling_included": true, "bare_ionisation_energy_eV": 5.69, "bare_electron_affinity_eV": 4.57}, "film": {"formula": "MgPd", "space_group": "Pm-3m", "lattice_lengths_A": [3.142, 3.142, 3.142], "face": "(110)", "cells_in_the_ending": 1, "outer_planes_before_relaxing": "MgPd, MgPd at 2.2 Å", "on_the_relaxed_bare_face": "each element's outermost atom lies at a depth of 0.0 Å for Mg and 0.3 Å for Pd", "note": "The lattice lengths are the unstrained crystal's, and the bare levels the strained film's.", "bare_work_function_eV": 4.18}, "fit": "8 cells of MgPd(110) on 8 of InSe(0001), with [1-11] along [5-4-10], in 112.3 Å² and 192 atoms; the film is strained by +3.0% and −2.4% in the plane and +0.1% along its normal", "values": {"electron_barrier_eV": 0.0, "hole_barrier_eV": 1.12, "work_of_separation_J_per_m2": 0.65, "shortest_distance_across_A": 2.56, "interface_dipole_eV": -0.39}, "standard_errors": {"electron_barrier_eV": 0.2, "hole_barrier_eV": 0.2, "interface_dipole_eV": 0.2}, "definitions": {"electron_barrier_eV": "The substrate's conduction edge less the Fermi level.", "hole_barrier_eV": "The Fermi level less the substrate's valence edge.", "work_of_separation_J_per_m2": "The energy to part the interface into two relaxed slabs, with the film still strained.", "shortest_distance_across_A": "The shortest distance between an atom of the substrate and one of the film.", "interface_dipole_eV": "How far joining raises the film's levels against the substrate's, from where a common vacuum level puts them.", "standard_errors": "Rough allowances for tied endings, a field in a slab, charge in r²SCAN's bands or a semimetal's gap on the k-mesh. They aren't statistical, and leave out the method's own error."}, "search": ["the learned potential PET-MAD, with D3's dispersion, relaxed 32 placings, and has a work of separation of 0.86 J/m² for this one", "InSe ends, before relaxing and in one cell of its face, in Se, In at 1.3 Å", "MgPd ends, before relaxing and in one cell of its face, in MgPd, MgPd at 2.2 Å"], "other_endings": [], "bonding": "shortest distance across 2.56 Å (Pd–Se, the film's atom first); contacts within 1.17 times their covalent radii and 0.7 Å of both atoms' shortest: Pd–Se 4.5 per nm² at 2.56–2.80 Å, Mg–Se 7.1 per nm² at 2.69–3.02 Å", "structure": {"cell_A": [[-2.013, 10.459, 0.0], [-10.064, -3.486, 0.0], [0.0, 0.0, 50.4]], "symbols": "Se In In Se Se In In Se Se In In Se Se In In Se Se In In Se Se In In Se Se In In Se Se In In Se Se In In Se Se In In Se Se In In Se Se In In Se Se In In Se Se In In Se Se In In Se Se In In Se Se In In Se Se In In Se Se In In Se Se In In Se Se In In Se Se In In Se Se In In Se Se In In Se Mg Pd Mg Pd Mg Pd Mg Pd Mg Pd Mg Pd Mg Pd Mg Pd Mg Pd Mg Pd Mg Pd Mg Pd Mg Pd Mg Pd Mg Pd Mg Pd Mg Pd Mg Pd Mg Pd Mg Pd Mg Pd Mg Pd Mg Pd Mg Pd Mg Pd Mg Pd Mg Pd Mg Pd Mg Pd Mg Pd Mg Pd Mg Pd Mg Pd Mg Pd Mg Pd Mg Pd Mg Pd Mg Pd Mg Pd Mg Pd Mg Pd Mg Pd Mg Pd Mg Pd Mg Pd Mg Pd Mg Pd Mg Pd", "substrate_atoms": 96, "positions_from_the_learned_potential_A": [[-8.04, 2.33, 7.22], [-6.03, 1.17, 8.49], [-6.04, 1.16, 11.29], [-8.05, 2.32, 12.56], [-6.04, 1.16, 15.69], [-8.05, 2.32, 16.95], [-8.05, 2.32, 19.75], [-6.04, 1.16, 21.01], [-8.05, 2.32, 24.14], [-6.04, 1.16, 25.39], [-6.0, 1.18, 28.22], [-8.08, 2.31, 29.61], [-10.06, 5.82, 7.22], [-8.05, 4.66, 8.49], [-8.05, 4.65, 11.29], [-10.06, 5.81, 12.56], [-8.05, 4.65, 15.69], [-10.06, 5.81, 16.95], [-10.06, 5.81, 19.75], [-8.05, 4.65, 21.01], [-10.06, 5.81, 24.14], [-8.04, 4.65, 25.38], [-7.87, 4.6, 28.18], [-9.99, 5.75, 29.31], [-4.02, 2.33, 7.22], [-2.01, 1.17, 8.49], [-2.01, 1.16, 11.29], [-4.03, 2.32, 12.56], [-2.01, 1.16, 15.69], [-4.03, 2.32, 16.95], [-4.03, 2.32, 19.75], [-2.01, 1.16, 21.01], [-4.03, 2.32, 24.14], [-2.01, 1.16, 25.39], [-1.91, 1.1, 28.21], [-3.95, 2.29, 29.57], [-6.03, 5.82, 7.22], [-4.02, 4.66, 8.49], [-4.03, 4.65, 11.29], [-6.04, 5.81, 12.56], [-4.03, 4.65, 15.69], [-6.04, 5.81, 16.95], [-6.04, 5.81, 19.75], [-4.03, 4.65, 21.01], [-6.04, 5.81, 24.14], [-4.03, 4.65, 25.4], [-4.07, 4.65, 28.23], [-6.03, 5.8, 29.79], [-6.03, -1.16, 7.22], [-6.03, 8.14, 8.49], [-6.04, 8.13, 11.29], [-6.04, -1.16, 12.56], [-6.04, 8.13, 15.69], [-6.04, -1.16, 16.95], [-6.04, -1.16, 19.75], [-6.04, 8.13, 21.01], [-6.04, -1.16, 24.14], [-6.04, 8.13, 25.43], [-5.88, 8.14, 28.32], [-5.95, -1.12, 29.66], [-10.06, -1.16, 7.22], [-8.05, -2.32, 8.49], [-8.05, -2.32, 11.29], [-10.06, -1.16, 12.56], [-8.05, -2.32, 15.69], [-10.06, -1.16, 16.95], [-10.06, -1.16, 19.75], [-8.05, -2.32, 21.01], [-10.06, -1.16, 24.14], [-8.05, -2.31, 25.38], [-7.89, -2.3, 28.18], [-9.92, -1.21, 29.6], [-2.01, 5.82, 7.22], [-10.06, 1.17, 8.49], [-10.06, 1.16, 11.29], [-2.01, 5.81, 12.56], [-10.06, 1.16, 15.69], [-2.01, 5.81, 16.95], [-2.01, 5.81, 19.75], [-10.06, 1.16, 21.01], [-2.01, 5.81, 24.14], [-10.07, 1.17, 25.37], [-10.04, 1.09, 28.19], [-1.98, 5.66, 29.64], [-4.02, 9.3, 7.22], [-2.01, 8.14, 8.49], [-2.01, 8.13, 11.29], [-4.03, 9.3, 12.56], [-2.01, 8.13, 15.69], [-4.03, 9.3, 16.95], [-4.03, 9.3, 19.75], [-2.01, 8.13, 21.01], [-4.03, 9.3, 24.14], [-2.03, 8.14, 25.37], [-2.01, 7.98, 28.18], [-3.82, 9.31, 29.73], [-5.08, 1.08, 43.18], [-7.85, 1.52, 42.95], [-6.72, 2.6, 40.85], [-6.21, -0.01, 40.89], [-5.08, 1.07, 38.67], [-7.85, 1.51, 38.67], [-6.71, 2.59, 36.46], [-6.21, -0.02, 36.48], [-5.08, 1.06, 34.27], [-7.83, 1.48, 34.22], [-6.69, 2.57, 32.02], [-6.24, -0.08, 32.14], [-3.83, 8.49, 43.18], [-4.58, -1.53, 42.95], [-3.45, -0.45, 40.85], [-4.96, 7.39, 40.89], [-3.82, 8.48, 38.67], [-4.58, -1.54, 38.67], [-3.45, -0.45, 36.46], [-4.96, 7.39, 36.49], [-3.82, 8.5, 34.31], [-4.58, -1.56, 34.26], [-3.48, -0.45, 32.03], [-4.97, 7.39, 32.23], [-7.35, -1.1, 43.18], [-10.12, -0.66, 42.95], [-8.98, 0.42, 40.85], [-8.48, -2.19, 40.89], [-7.35, -1.1, 38.67], [-10.11, -0.67, 38.67], [-8.98, 0.42, 36.45], [-8.49, -2.2, 36.48], [-7.35, -1.13, 34.29], [-10.13, -0.64, 34.23], [-8.98, 0.42, 31.97], [-8.52, -2.2, 32.19], [-6.09, 6.31, 43.18], [-8.86, 6.75, 42.95], [-7.72, 7.83, 40.85], [-7.22, 5.22, 40.89], [-6.09, 6.3, 38.67], [-8.86, 6.74, 38.67], [-7.73, 7.82, 36.46], [-7.22, 5.2, 36.49], [-6.09, 6.29, 34.32], [-8.86, 6.72, 34.22], [-7.73, 7.8, 32.03], [-7.17, 5.22, 32.17], [-2.82, 3.26, 43.18], [-5.59, 3.7, 42.95], [-4.45, 4.78, 40.85], [-3.95, 2.16, 40.89], [-2.82, 3.25, 38.67], [-5.59, 3.69, 38.67], [-4.45, 4.78, 36.47], [-3.95, 2.16, 36.48], [-2.81, 3.27, 34.28], [-5.56, 3.67, 34.24], [-4.43, 4.78, 32.04], [-3.94, 2.17, 32.1], [-9.61, -3.28, 43.18], [-2.32, 0.64, 42.95], [-1.18, 1.73, 40.85], [-2.69, 9.57, 40.89], [-9.61, -3.28, 38.67], [-2.32, 0.64, 38.67], [-1.18, 1.74, 36.46], [-2.7, 9.58, 36.49], [-9.63, -3.28, 34.29], [-2.33, 0.66, 34.23], [-1.2, 1.76, 32.01], [-2.75, 9.57, 32.15], [-8.35, 4.13, 43.18], [-11.12, 4.57, 42.95], [-9.99, 5.65, 40.85], [-9.48, 3.04, 40.89], [-8.35, 4.12, 38.67], [-11.12, 4.56, 38.67], [-9.99, 5.65, 36.46], [-9.48, 3.03, 36.48], [-8.34, 4.11, 34.28], [-11.11, 4.57, 34.22], [-9.99, 5.65, 31.98], [-9.45, 3.03, 32.16], [-10.62, 1.95, 43.18], [-3.32, 5.87, 42.95], [-2.19, 6.96, 40.85], [-1.69, 4.34, 40.89], [-10.62, 1.95, 38.67], [-3.32, 5.87, 38.67], [-2.18, 6.97, 36.46], [-1.69, 4.35, 36.48], [-10.61, 1.96, 34.28], [-3.32, 5.88, 34.26], [-2.2, 6.99, 32.05], [-1.67, 4.4, 32.15]], "relaxed_positions_A": [[-8.04, 2.33, 7.22], [-6.03, 1.17, 8.49], [-6.04, 1.16, 11.29], [-8.05, 2.32, 12.56], [-6.04, 1.16, 15.69], [-8.05, 2.32, 16.95], [-8.05, 2.32, 19.75], [-6.04, 1.16, 21.01], [-8.05, 2.32, 24.14], [-6.04, 1.16, 25.39], [-6.01, 1.2, 28.2], [-8.08, 2.29, 29.57], [-10.06, 5.82, 7.22], [-8.05, 4.66, 8.49], [-8.05, 4.65, 11.29], [-10.06, 5.81, 12.56], [-8.05, 4.65, 15.69], [-10.06, 5.81, 16.95], [-10.06, 5.81, 19.75], [-8.05, 4.65, 21.01], [-10.06, 5.81, 24.14], [-8.08, 4.65, 25.46], [-7.45, 4.57, 28.19], [-9.79, 5.71, 29.26], [-4.02, 2.33, 7.22], [-2.01, 1.17, 8.49], [-2.01, 1.16, 11.29], [-4.03, 2.32, 12.56], [-2.01, 1.16, 15.69], [-4.03, 2.32, 16.95], [-4.03, 2.32, 19.75], [-2.01, 1.16, 21.01], [-4.03, 2.32, 24.14], [-2.02, 1.16, 25.37], [-1.96, 1.18, 28.17], [-3.98, 2.33, 29.55], [-6.03, 5.82, 7.22], [-4.02, 4.66, 8.49], [-4.03, 4.65, 11.29], [-6.04, 5.81, 12.56], [-4.03, 4.65, 15.69], [-6.04, 5.81, 16.95], [-6.04, 5.81, 19.75], [-4.03, 4.65, 21.01], [-6.04, 5.81, 24.14], [-4.01, 4.66, 25.45], [-4.48, 4.7, 28.22], [-5.92, 6.18, 30.28], [-6.03, -1.16, 7.22], [-6.03, 8.14, 8.49], [-6.04, 8.13, 11.29], [-6.04, -1.16, 12.56], [-6.04, 8.13, 15.69], [-6.04, -1.16, 16.95], [-6.04, -1.16, 19.75], [-6.04, 8.13, 21.01], [-6.04, -1.16, 24.14], [-6.04, 8.11, 25.44], [-5.79, 8.07, 28.3], [-5.91, -1.12, 29.56], [-10.06, -1.16, 7.22], [-8.05, -2.32, 8.49], [-8.05, -2.32, 11.29], [-10.06, -1.16, 12.56], [-8.05, -2.32, 15.69], [-10.06, -1.16, 16.95], [-10.06, -1.16, 19.75], [-8.05, -2.32, 21.01], [-10.06, -1.16, 24.14], [-8.04, -2.33, 25.39], [-7.89, -2.33, 28.19], [-9.94, -1.17, 29.5], [-2.01, 5.82, 7.22], [-10.06, 1.17, 8.49], [-10.06, 1.16, 11.29], [-2.01, 5.81, 12.56], [-10.06, 1.16, 15.69], [-2.01, 5.81, 16.95], [-2.01, 5.81, 19.75], [-10.06, 1.16, 21.01], [-2.01, 5.81, 24.14], [-10.06, 1.18, 25.37], [-10.1, 1.18, 28.18], [-2.1, 5.73, 29.5], [-4.02, 9.3, 7.22], [-2.01, 8.14, 8.49], [-2.01, 8.13, 11.29], [-4.03, 9.3, 12.56], [-2.01, 8.13, 15.69], [-4.03, 9.3, 16.95], [-4.03, 9.3, 19.75], [-2.01, 8.13, 21.01], [-4.03, 9.3, 24.14], [-2.01, 8.14, 25.38], [-1.9, 8.07, 28.17], [-3.76, 9.4, 29.64], [-5.09, 1.06, 43.27], [-7.86, 1.5, 43.04], [-6.72, 2.58, 40.94], [-6.22, -0.03, 40.98], [-5.09, 1.06, 38.76], [-7.85, 1.49, 38.76], [-6.72, 2.57, 36.51], [-6.21, -0.04, 36.55], [-5.09, 1.05, 34.3], [-7.85, 1.46, 34.25], [-6.71, 2.54, 32.03], [-6.23, -0.11, 32.16], [-3.83, 8.47, 43.27], [-4.58, -1.55, 43.04], [-3.45, -0.47, 40.94], [-4.96, 7.38, 40.98], [-3.83, 8.46, 38.76], [-4.58, -1.56, 38.76], [-3.45, -0.46, 36.52], [-4.96, 7.38, 36.57], [-3.81, 8.51, 34.39], [-4.57, -1.57, 34.3], [-3.47, -0.46, 32.04], [-4.96, 7.39, 32.33], [-7.35, -1.12, 43.27], [-10.12, -0.68, 43.04], [-8.99, 0.4, 40.94], [-8.48, -2.21, 40.98], [-7.35, -1.12, 38.76], [-10.12, -0.69, 38.76], [-8.99, 0.4, 36.51], [-8.49, -2.21, 36.55], [-7.34, -1.14, 34.34], [-10.12, -0.66, 34.25], [-8.99, 0.41, 31.98], [-8.48, -2.2, 32.24], [-6.09, 6.29, 43.27], [-8.86, 6.73, 43.04], [-7.73, 7.81, 40.94], [-7.22, 5.2, 40.98], [-6.09, 6.29, 38.76], [-8.86, 6.72, 38.76], [-7.74, 7.8, 36.52], [-7.23, 5.18, 36.57], [-6.11, 6.27, 34.4], [-8.87, 6.7, 34.25], [-7.73, 7.77, 32.04], [-7.25, 5.15, 32.28], [-2.82, 3.24, 43.27], [-5.59, 3.68, 43.04], [-4.46, 4.76, 40.94], [-3.95, 2.15, 40.98], [-2.82, 3.23, 38.76], [-5.59, 3.67, 38.76], [-4.45, 4.76, 36.52], [-3.96, 2.15, 36.53], [-2.82, 3.25, 34.31], [-5.59, 3.66, 34.27], [-4.42, 4.75, 32.08], [-3.94, 2.16, 32.11], [-9.62, -3.29, 43.27], [-2.32, 0.63, 43.04], [-1.19, 1.71, 40.94], [-2.7, 9.55, 40.98], [-9.62, -3.3, 38.76], [-2.32, 0.62, 38.76], [-1.19, 1.73, 36.5], [-2.7, 9.58, 36.57], [-9.63, -3.29, 34.32], [-2.34, 0.65, 34.25], [-1.17, 1.74, 32.02], [-2.76, 9.56, 32.17], [-8.36, 4.11, 43.27], [-11.13, 4.55, 43.04], [-9.99, 5.63, 40.94], [-9.49, 3.02, 40.98], [-8.36, 4.11, 38.76], [-11.13, 4.54, 38.76], [-10.0, 5.63, 36.51], [-9.5, 3.01, 36.56], [-8.38, 4.08, 34.37], [-11.14, 4.56, 34.22], [-10.02, 5.65, 31.95], [-9.48, 3.03, 32.22], [-10.62, 1.94, 43.27], [-3.33, 5.86, 43.04], [-2.19, 6.94, 40.94], [-1.69, 4.33, 40.98], [-10.62, 1.93, 38.76], [-3.33, 5.85, 38.76], [-2.18, 6.96, 36.52], [-1.7, 4.34, 36.55], [-10.63, 1.94, 34.33], [-3.33, 5.89, 34.3], [-2.19, 6.95, 32.01], [-1.68, 4.36, 32.2]], "largest_force_eV_per_A": 0.064}, "notes_on_the_results": {"warnings": ["The Fermi level has reached r²SCAN's own conduction band, whose carriers hold it back, so the barriers are less sure. The edges are read just behind the relaxed atoms."]}, "run_times": ["structure search with the learned potential PET-MAD and D3 (192 atoms): 207 s on 16 vCPUs (AMD EPYC).", "r²SCAN+rVV10 potentials and edges of a bulk crystal in our DFT code (8 atoms): 8 s on 16 vCPUs (Intel Xeon).", "HSE06 band edges of a bulk crystal in our DFT code (8 atoms): 14 s on 16 vCPUs (Intel Xeon).", "r²SCAN+rVV10 relaxation of a slab in our DFT code, 3 runs (96 to 192 atoms): 57 to 1,464 s each on 16 vCPUs (AMD EPYC, Intel Xeon).", "r²SCAN+rVV10 single point of a slab in our DFT code (192 atoms): 582 s on 60 vCPUs (Intel Xeon).", "r²SCAN+rVV10 single point of a slab in our DFT code, 2 runs (96 atoms): 172 to 313 s each on 16 vCPUs (AMD EPYC)."]}